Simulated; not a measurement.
{"material": "P-4m2 InGaSb₂(100) [zincblende (110)] on Fm-3m CaF₂(110)", "family": "junctions of semiconductors and insulators", "design": {"substrate": "CaF2", "film": "InGaSb2", "fit": 1}, "method": "One abrupt interface between two stoichiometric slabs in vacuum, at 0 K, with the film strained to the substrate. Indices are on the axes of each space group's standard setting. Each crystal was relaxed beforehand in r²SCAN+rVV10 in VASP. The learned potential PET-MAD ranked its faces and endings, and with D3 chose the arrangement, and but for magnetic metals and some other magnets set the film's thinning and inner displacements and each slab's far face, which DFT holds as they are. r²SCAN+rVV10 in our DFT code (PAW, 480 eV, dipole correction) relaxed up to 6 Å on each side of the interface, and the same atoms of each slab alone, for up to three pairs of endings. The values are those of the pair with the highest work of separation less the cost of its two cuts, which is the potential's less what the bare slabs gain in DFT. Band edges are those of the unstrained bulk crystals in HSE06, plus any spin–orbit shift from r²SCAN in VASP, lined up by the atoms' potentials in each slab's middle, and followed to the interface along any field there.", "check_against_measurements": {"summary": "The valence offsets were compared with published measurements on 103 pairs, whatever face was measured, and the conduction offsets on 40, many of them derived from measured gaps. They were 0.91 and 0.93 eV off (root mean square). Half of the valence offsets were within 0.38 eV, but 19 missed by over 1 eV, and the worst by 3.9 eV. Sorted afterwards, those with a face that is said to be made neutral by a partly filled plane, or with a warning of a field, did no better than predicting no change, and those with a gap of over 6 eV were about 1.2 eV off. The work and the dipole are unchecked. About a fifth of the library was added after this comparison: most of its magnets, ordered alloys and semimetals, every crystal of over 24 atoms, and those with Pr, Nd or a noble gas.", "properties": {"valence offset": {"bar": "missed, with a mean error in a change of 0.92 eV, against a bar of 0.35 and 1.76 for predicting no change", "least_change_taken_as_resolved": "0.95 eV"}, "conduction offset": {"bar": "missed, with a mean error in a change of 0.70 eV, against a bar of 0.35 and 1.42 for predicting no change", "least_change_taken_as_resolved": "0.95 eV"}}}, "known_limit": "Our DFT code often warns that a k-mesh, which is shifted off Γ, lacks the crystal's symmetry. For 107 bulk crystals with that warning, the HSE06 gaps were within 0.1 eV of VASP's. Its effect on the slabs is untested.", "warnings": ["Under this face, InGaSb₂'s ordered cell has planes with unlike shares of In and Ga, where a random alloy's are alike. So its bare levels and the values belong to this ordering and ending, and needn't be the alloy's.", "InGaSb₂ is a small ordered cell, which stands for a crystal whose mixed atoms are usually disordered. Its gap and band edges may differ from a random one's by a few tenths of an eV.", "Nothing tests how far the two crystals would react in time, or whether this interface could be grown. Other faces, endings or oxygen contents can give very different values."], "caution": "Some of these results are doubtful; see the notes after them.", "substrate": {"formula": "CaF2", "space_group": "Fm-3m", "lattice_lengths_A": [5.427, 5.427, 5.427], "face": "(110)", "cells_in_the_ending": 1, "outer_planes_before_relaxing": "CaF₂, CaF₂ at 1.9 Å", "on_the_relaxed_bare_face": "each element's outermost atom lies at a depth of 0.0 Å for F and 0.2 Å for Ca", "hse06_gap_eV": 9.49, "r2scan_rvv10_gap_without_spin_orbit_coupling_eV": 7.94, "spin_orbit_coupling_included": false, "bare_ionisation_energy_eV": 8.78, "bare_electron_affinity_eV": -0.71}, "film": {"formula": "InGaSb2", "space_group": "P-4m2", "lattice_lengths_A": [4.445, 4.445, 6.388], "face": "(100)", "cells_in_the_ending": 1, "outer_planes_before_relaxing": "InSb, GaSb at 2.2 Å", "on_the_relaxed_bare_face": "each element's outermost atom lies at a depth of 0.0 Å for Sb, 0.8 Å for In and 2.4 Å for Ga", "note": "The lattice lengths are the unstrained crystal's, and the bare levels the strained film's.", "hse06_gap_eV": 0.11, "r2scan_rvv10_gap_without_spin_orbit_coupling_eV": 0.06, "spin_orbit_coupling_included": true, "bare_ionisation_energy_eV": 4.39, "bare_electron_affinity_eV": 4.28}, "fit": "3 cells of InGaSb₂(100) on 4 of CaF₂(110), with [011] along [1-10], in 83.3 Å² and 180 atoms; the film is strained by −0.3% and −1.9% in the plane and +1.0% along its normal", "values": {"valence_offset_eV": 6.19, "conduction_offset_eV": -3.19, "work_of_separation_J_per_m2": 0.28, "shortest_distance_across_A": 2.18, "interface_dipole_eV": 1.8, "alignment": "straddling (type I), with the lower conduction edge in InGaSb₂ and the higher valence edge in InGaSb₂"}, "standard_errors": {}, "definitions": {"valence_offset_eV": "The film's valence edge less the substrate's.", "conduction_offset_eV": "The film's conduction edge less the substrate's.", "work_of_separation_J_per_m2": "The energy to part the interface into two relaxed slabs, with the film still strained.", "shortest_distance_across_A": "The shortest distance between an atom of the substrate and one of the film.", "interface_dipole_eV": "How far joining raises the film's levels against the substrate's, from where a common vacuum level puts them."}, "search": ["the learned potential PET-MAD, with D3's dispersion, relaxed 32 placings of 2 pairs of endings, and has a work of separation of 0.40 J/m² for this one", "CaF₂ ends, before relaxing and in one cell of its face, in CaF₂, CaF₂ at 1.9 Å", "InGaSb₂ ends, before relaxing and in one cell of its face, in InSb, GaSb at 2.2 Å", "InGaSb₂'s indices are on its ordered cell's axes, and its (100) is the (110) face of its parent zincblende"], "other_endings": ["in the same DFT with InGaSb₂ ending in GaSb, InSb at 2.2 Å, which ranks 0.09 J/m² behind: valence offset +4.54 eV, conduction offset −4.84 eV, dipole +0.31 eV and work of separation 0.18 J/m², with a bare ionisation energy of 4.56 eV for InGaSb₂ and Sb–F nearest across (its joined cell's furthest atom, of Ga, moved 0.72 Å)"], "bonding": "shortest distance across 2.18 Å (In–F, the film's atom first); contacts within 1.17 times their covalent radii and 0.7 Å of both atoms' shortest: In–F 2.4 per nm² at 2.18–2.25 Å, Sb–Ca 2.4 per nm² at 3.27–3.37 Å", "structure": {"cell_A": [[7.675, 0.0, 0.0], [0.0, 10.854, 0.0], [0.0, 0.0, 56.0]], "symbols": "Ca F F Ca F F Ca F F Ca F F Ca F F Ca F F Ca F F Ca F F Ca F F Ca F F Ca F F Ca F F Ca F F Ca F F Ca F F Ca F F Ca F F Ca F F Ca F F Ca F F Ca F F Ca F F Ca F F Ca F F Ca F F Ca F F Ca F F Ca F F Ca F F Ca F F Ca F F Ca F F Ca F F Ca F F Ca F F Ca F F Ca F F Ca F F Ca F F Ca F F Ga Sb In Sb Ga Sb In Sb Ga Sb In Sb Ga Sb In Sb Ga Sb In Sb Ga Sb In Sb Ga Sb In Sb Ga Sb In Sb Ga Sb In Sb Ga Sb In Sb Ga Sb In Sb Ga Sb In Sb Ga Sb In Sb Ga Sb In Sb Ga Sb In Sb", "substrate_atoms": 120, "positions_from_the_learned_potential_A": [[1.92, 2.71, 7.73], [0.0, 4.0, 7.55], [0.0, 1.43, 7.54], [0.0, 10.85, 9.4], [1.92, 1.35, 9.5], [1.92, 4.08, 9.51], [1.92, 2.71, 11.42], [0.0, 4.07, 11.39], [0.0, 1.35, 11.39], [0.0, 0.0, 13.32], [1.92, 1.36, 13.32], [1.92, 4.07, 13.32], [1.92, 2.71, 15.24], [0.0, 4.07, 15.24], [0.0, 1.36, 15.24], [0.0, 0.0, 17.16], [1.92, 1.36, 17.16], [1.92, 4.07, 17.16], [1.92, 2.71, 19.07], [0.0, 4.07, 19.07], [0.0, 1.36, 19.07], [0.02, 10.83, 20.95], [1.92, 1.4, 21.0], [1.91, 4.12, 21.08], [1.93, 2.81, 22.88], [7.49, 4.07, 23.09], [0.17, 1.36, 23.03], [7.57, 10.78, 24.75], [2.37, 1.13, 26.07], [1.93, 4.12, 24.71], [1.92, 8.14, 7.73], [0.0, 9.43, 7.55], [0.0, 6.85, 7.54], [0.0, 5.43, 9.4], [1.92, 6.78, 9.5], [1.92, 9.5, 9.51], [1.92, 8.14, 11.42], [0.0, 9.5, 11.39], [0.0, 6.78, 11.39], [0.0, 5.43, 13.32], [1.92, 6.78, 13.32], [1.92, 9.5, 13.32], [1.92, 8.14, 15.24], [0.0, 9.5, 15.24], [0.0, 6.78, 15.24], [0.0, 5.43, 17.16], [1.92, 6.78, 17.16], [1.92, 9.5, 17.16], [1.92, 8.14, 19.07], [0.0, 9.5, 19.07], [0.0, 6.78, 19.07], [7.66, 5.46, 20.96], [1.92, 6.8, 20.99], [1.92, 9.52, 21.02], [1.93, 8.21, 22.95], [7.61, 9.5, 22.88], [0.08, 6.79, 22.9], [0.15, 5.53, 24.8], [1.92, 6.86, 24.87], [1.88, 9.77, 24.68], [5.76, 2.71, 7.73], [3.84, 4.0, 7.55], [3.84, 1.43, 7.54], [3.84, 10.85, 9.4], [5.76, 1.35, 9.5], [5.76, 4.08, 9.51], [5.76, 2.71, 11.42], [3.84, 4.07, 11.39], [3.84, 1.35, 11.39], [3.84, 0.0, 13.32], [5.76, 1.36, 13.32], [5.76, 4.07, 13.32], [5.76, 2.71, 15.24], [3.84, 4.07, 15.24], [3.84, 1.36, 15.24], [3.84, 0.0, 17.16], [5.76, 1.36, 17.16], [5.76, 4.07, 17.16], [5.76, 2.71, 19.07], [3.84, 4.07, 19.07], [3.84, 1.36, 19.07], [3.82, 10.83, 20.98], [5.76, 1.31, 21.06], [5.76, 4.03, 21.0], [5.73, 2.61, 22.87], [3.99, 4.08, 23.0], [3.67, 1.35, 23.04], [3.92, 10.77, 24.86], [5.75, 1.31, 24.7], [4.93, 4.47, 26.33], [5.76, 8.14, 7.73], [3.84, 9.43, 7.55], [3.84, 6.85, 7.54], [3.84, 5.43, 9.4], [5.76, 6.78, 9.5], [5.76, 9.5, 9.51], [5.76, 8.14, 11.42], [3.84, 9.5, 11.39], [3.84, 6.78, 11.39], [3.84, 5.43, 13.32], [5.76, 6.78, 13.32], [5.76, 9.5, 13.32], [5.76, 8.14, 15.24], [3.84, 9.5, 15.24], [3.84, 6.78, 15.24], [3.84, 5.43, 17.16], [5.76, 6.78, 17.16], [5.76, 9.5, 17.16], [5.76, 8.14, 19.07], [3.84, 9.5, 19.07], [3.84, 6.78, 19.07], [3.85, 5.46, 20.96], [5.76, 6.77, 21.02], [5.75, 9.48, 21.0], [5.76, 8.1, 22.96], [3.91, 9.51, 22.94], [3.8, 6.82, 22.88], [3.74, 5.53, 24.75], [5.8, 6.48, 24.67], [5.8, 9.44, 24.9], [0.15, 5.34, 47.58], [5.59, 4.21, 48.46], [4.43, 5.04, 45.99], [1.74, 4.22, 45.82], [0.52, 5.09, 43.63], [5.72, 4.12, 43.64], [4.36, 5.08, 41.4], [1.7, 4.25, 41.39], [0.52, 5.09, 39.14], [5.72, 4.12, 39.15], [4.36, 5.08, 36.91], [1.7, 4.25, 36.9], [0.52, 5.09, 34.65], [5.72, 4.12, 34.66], [4.35, 5.1, 32.41], [1.7, 4.23, 32.45], [0.56, 5.02, 30.17], [5.73, 4.1, 30.21], [4.15, 5.17, 28.18], [1.48, 4.45, 27.81], [2.71, 8.96, 47.58], [0.47, 7.83, 48.46], [6.99, 8.66, 45.99], [4.3, 7.84, 45.82], [3.08, 8.7, 43.63], [0.6, 7.74, 43.64], [6.92, 8.7, 41.4], [4.26, 7.87, 41.39], [3.08, 8.7, 39.14], [0.6, 7.74, 39.15], [6.92, 8.7, 36.91], [4.26, 7.87, 36.9], [3.08, 8.7, 34.65], [0.6, 7.74, 34.66], [6.92, 8.7, 32.42], [4.24, 7.9, 32.4], [3.12, 8.68, 30.06], [0.65, 7.69, 30.22], [6.54, 8.9, 28.48], [4.09, 7.95, 27.71], [5.27, 1.72, 47.58], [3.03, 0.6, 48.46], [1.87, 1.42, 45.99], [6.86, 0.61, 45.82], [5.64, 1.47, 43.63], [3.16, 0.51, 43.64], [1.8, 1.46, 41.4], [6.82, 0.63, 41.39], [5.64, 1.47, 39.14], [3.16, 0.51, 39.15], [1.8, 1.46, 36.91], [6.82, 0.63, 36.9], [5.64, 1.47, 34.65], [3.16, 0.51, 34.66], [1.84, 1.44, 32.36], [6.83, 0.64, 32.44], [5.66, 1.44, 30.17], [3.17, 0.51, 30.08], [1.65, 1.69, 27.99], [6.69, 0.73, 27.87]], "relaxed_positions_A": [[1.92, 2.71, 7.73], [0.0, 4.0, 7.55], [0.0, 1.43, 7.54], [0.0, 10.85, 9.4], [1.92, 1.35, 9.5], [1.92, 4.08, 9.51], [1.92, 2.71, 11.42], [0.0, 4.07, 11.39], [0.0, 1.35, 11.39], [0.0, 0.0, 13.32], [1.92, 1.36, 13.32], [1.92, 4.07, 13.32], [1.92, 2.71, 15.24], [0.0, 4.07, 15.24], [0.0, 1.36, 15.24], [0.0, 0.0, 17.16], [1.92, 1.36, 17.16], [1.92, 4.07, 17.16], [1.92, 2.71, 19.07], [0.0, 4.07, 19.07], [0.0, 1.36, 19.07], [0.02, 10.84, 20.97], [1.93, 1.38, 20.96], [1.91, 4.09, 21.05], [1.94, 2.78, 22.89], [7.47, 4.08, 23.03], [0.17, 1.37, 22.95], [7.65, 10.82, 24.74], [2.06, 1.19, 25.7], [1.92, 4.19, 24.57], [1.92, 8.14, 7.73], [0.0, 9.43, 7.55], [0.0, 6.85, 7.54], [0.0, 5.43, 9.4], [1.92, 6.78, 9.5], [1.92, 9.5, 9.51], [1.92, 8.14, 11.42], [0.0, 9.5, 11.39], [0.0, 6.78, 11.39], [0.0, 5.43, 13.32], [1.92, 6.78, 13.32], [1.92, 9.5, 13.32], [1.92, 8.14, 15.24], [0.0, 9.5, 15.24], [0.0, 6.78, 15.24], [0.0, 5.43, 17.16], [1.92, 6.78, 17.16], [1.92, 9.5, 17.16], [1.92, 8.14, 19.07], [0.0, 9.5, 19.07], [0.0, 6.78, 19.07], [7.66, 5.45, 20.99], [1.92, 6.78, 20.95], [1.93, 9.51, 20.98], [1.92, 8.2, 22.93], [7.63, 9.51, 22.84], [0.07, 6.8, 22.85], [0.11, 5.53, 24.79], [1.87, 6.87, 24.8], [1.91, 9.7, 24.61], [5.76, 2.71, 7.73], [3.84, 4.0, 7.55], [3.84, 1.43, 7.54], [3.84, 10.85, 9.4], [5.76, 1.35, 9.5], [5.76, 4.08, 9.51], [5.76, 2.71, 11.42], [3.84, 4.07, 11.39], [3.84, 1.35, 11.39], [3.84, 0.0, 13.32], [5.76, 1.36, 13.32], [5.76, 4.07, 13.32], [5.76, 2.71, 15.24], [3.84, 4.07, 15.24], [3.84, 1.36, 15.24], [3.84, 0.0, 17.16], [5.76, 1.36, 17.16], [5.76, 4.07, 17.16], [5.76, 2.71, 19.07], [3.84, 4.07, 19.07], [3.84, 1.36, 19.07], [3.83, 10.83, 21.0], [5.76, 1.33, 21.02], [5.76, 4.04, 20.95], [5.73, 2.63, 22.85], [4.0, 4.09, 22.95], [3.68, 1.34, 22.98], [3.91, 10.77, 24.86], [5.75, 1.27, 24.58], [4.96, 4.42, 26.17], [5.76, 8.14, 7.73], [3.84, 9.43, 7.55], [3.84, 6.85, 7.54], [3.84, 5.43, 9.4], [5.76, 6.78, 9.5], [5.76, 9.5, 9.51], [5.76, 8.14, 11.42], [3.84, 9.5, 11.39], [3.84, 6.78, 11.39], [3.84, 5.43, 13.32], [5.76, 6.78, 13.32], [5.76, 9.5, 13.32], [5.76, 8.14, 15.24], [3.84, 9.5, 15.24], [3.84, 6.78, 15.24], [3.84, 5.43, 17.16], [5.76, 6.78, 17.16], [5.76, 9.5, 17.16], [5.76, 8.14, 19.07], [3.84, 9.5, 19.07], [3.84, 6.78, 19.07], [3.85, 5.45, 20.98], [5.76, 6.77, 20.99], [5.76, 9.49, 20.96], [5.77, 8.12, 22.94], [3.91, 9.51, 22.9], [3.79, 6.83, 22.83], [3.72, 5.57, 24.73], [5.79, 6.48, 24.57], [5.84, 9.46, 24.82], [0.11, 5.33, 47.42], [5.55, 4.2, 48.3], [4.39, 5.03, 45.84], [1.7, 4.22, 45.66], [0.48, 5.08, 43.48], [5.68, 4.12, 43.48], [4.32, 5.07, 41.24], [1.66, 4.24, 41.23], [0.48, 5.08, 38.99], [5.68, 4.12, 38.99], [4.32, 5.07, 36.75], [1.66, 4.24, 36.74], [0.48, 5.08, 34.5], [5.68, 4.12, 34.5], [4.31, 5.1, 32.28], [1.67, 4.2, 32.3], [0.53, 5.01, 30.06], [5.7, 4.09, 30.08], [4.15, 5.16, 28.06], [1.45, 4.45, 27.69], [2.67, 8.95, 47.42], [0.43, 7.82, 48.3], [6.94, 8.65, 45.84], [4.26, 7.83, 45.66], [3.04, 8.69, 43.48], [0.56, 7.73, 43.48], [6.88, 8.69, 41.24], [4.22, 7.86, 41.23], [3.04, 8.69, 38.99], [0.56, 7.73, 38.99], [6.88, 8.69, 36.75], [4.22, 7.86, 36.74], [3.04, 8.69, 34.5], [0.56, 7.73, 34.5], [6.88, 8.68, 32.26], [4.2, 7.88, 32.23], [3.1, 8.68, 29.91], [0.62, 7.68, 30.04], [6.54, 8.87, 28.29], [4.05, 7.94, 27.54], [5.23, 1.72, 47.42], [2.99, 0.59, 48.3], [1.83, 1.41, 45.84], [6.82, 0.6, 45.66], [5.6, 1.46, 43.48], [3.12, 0.5, 43.48], [1.76, 1.45, 41.24], [6.78, 0.62, 41.23], [5.6, 1.46, 38.99], [3.12, 0.5, 38.99], [1.76, 1.45, 36.75], [6.78, 0.62, 36.74], [5.6, 1.46, 34.5], [3.12, 0.5, 34.5], [1.79, 1.41, 32.2], [6.78, 0.61, 32.29], [5.58, 1.44, 30.08], [3.09, 0.5, 29.88], [1.51, 1.68, 27.82], [6.54, 0.73, 27.73]], "largest_force_eV_per_A": 0.066}, "notes_on_the_results": {"warnings": ["r²SCAN inverts InGaSb₂'s bands, at least with spin–orbit coupling, so its shifts are those of its p and s levels at Γ, which were told apart once beforehand. Its edges are less sure for that.", "The joined cell has rearranged, moving an atom of F in CaF₂ by 1.6 Å, and another search could end elsewhere.", "The crystals have begun to react or mix, and the values include that. These atoms have lost at least half of their shortest bonds to their own crystal, and are bonded to the other: 1 F of CaF₂ (from Ca to In)."]}, "run_times": ["structure search with the learned potential PET-MAD and D3 (180 atoms): 350 s on 16 vCPUs (AMD EPYC).", "r²SCAN+rVV10 potentials and edges of a bulk crystal in our DFT code, 2 runs (3 to 4 atoms): 4 to 9 s each on 16 vCPUs (AMD EPYC, Intel Xeon).", "HSE06 band edges of a bulk crystal in our DFT code, 2 runs (3 to 4 atoms): 5 to 6 s each on 16 vCPUs (AMD EPYC, Intel Xeon).", "r²SCAN+rVV10 relaxation of a slab in our DFT code, 5 runs (60 to 180 atoms): 27 to 781 s each on 16 vCPUs (AMD EPYC).", "r²SCAN+rVV10 single point of a slab in our DFT code, 5 runs (60 to 180 atoms): 35 to 390 s each on 16 vCPUs (AMD EPYC, Intel Xeon)."]}